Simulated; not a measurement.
{"material": "R-3m B₆As(10-11) on C2/m Zn₂V₂O₇(110)", "family": "junctions of semiconductors and insulators", "design": {"substrate": "Zn2V2O7", "film": "B6As", "fit": 1}, "method": "One abrupt interface between two stoichiometric slabs in vacuum, at 0 K, with the film strained to the substrate. Indices are on the axes of each space group's standard setting. Each crystal was relaxed beforehand in r²SCAN+rVV10 in VASP. The learned potential PET-MAD ranked its faces and endings, and with D3 chose the arrangement, and but for magnetic metals and some other magnets set the film's thinning and inner displacements and each slab's far face, which DFT holds as they are. r²SCAN+rVV10 in our DFT code (PAW, 480 eV, dipole correction) relaxed up to 6 Å on each side of the interface, and the same atoms of each slab alone, for up to three pairs of endings. The values are those of the pair with the highest work of separation less the cost of its two cuts, which is the potential's less what the bare slabs gain in DFT. Band edges are those of the unstrained bulk crystals in HSE06, plus any spin–orbit shift from r²SCAN in VASP, lined up by the atoms' potentials in each slab's middle, and followed to the interface along any field there.", "check_against_measurements": {"summary": "The valence offsets were compared with published measurements on 103 pairs, whatever face was measured, and the conduction offsets on 40, many of them derived from measured gaps. They were 0.91 and 0.93 eV off (root mean square). Half of the valence offsets were within 0.38 eV, but 19 missed by over 1 eV, and the worst by 3.9 eV. Sorted afterwards, those with a face that is said to be made neutral by a partly filled plane, or with a warning of a field, did no better than predicting no change, and those with a gap of over 6 eV were about 1.2 eV off. The work and the dipole are unchecked. About a fifth of the library was added after this comparison: most of its magnets, ordered alloys and semimetals, every crystal of over 24 atoms, and those with Pr, Nd or a noble gas.", "properties": {"valence offset": {"bar": "missed, with a mean error in a change of 0.92 eV, against a bar of 0.35 and 1.76 for predicting no change", "least_change_taken_as_resolved": "0.95 eV"}, "conduction offset": {"bar": "missed, with a mean error in a change of 0.70 eV, against a bar of 0.35 and 1.42 for predicting no change", "least_change_taken_as_resolved": "0.95 eV"}}}, "warnings": ["Nothing tests how far the two crystals would react in time, or whether this interface could be grown. Other faces, endings or oxygen contents can give very different values."], "caution": "Some of these results are doubtful; see the notes after them.", "substrate": {"formula": "Zn2V2O7", "space_group": "C2/m", "lattice_lengths_A": [6.448, 8.465, 4.968], "face": "(110)", "cells_in_the_ending": 1, "outer_planes_before_relaxing": "O₂, Zn at 0.6 Å, V at 0.9 Å, O₂ at 2.0 Å", "on_the_relaxed_bare_face": "each element's outermost atom lies at a depth of 0.0 Å for O, 0.6 Å for Zn and 0.9 Å for V", "hse06_gap_eV": 3.45, "r2scan_rvv10_gap_without_spin_orbit_coupling_eV": 2.27, "spin_orbit_coupling_included": true, "bare_ionisation_energy_eV": 8.26, "bare_electron_affinity_eV": 4.8}, "film": {"formula": "B6As", "space_group": "R-3m", "lattice_lengths_A": [6.13, 6.13, 11.879], "face": "(10-11)", "cells_in_the_ending": 1, "outer_planes_before_relaxing": "As, B₂ at 0.5 Å, B₂ at 1.1 Å, B₄ at 1.9 Å", "on_the_relaxed_bare_face": "each element's outermost atom lies at a depth of 0.0 Å for As and 0.9 Å for B", "note": "The lattice lengths are the unstrained crystal's, and the bare levels the strained film's.", "hse06_gap_eV": 3.39, "r2scan_rvv10_gap_without_spin_orbit_coupling_eV": 2.84, "spin_orbit_coupling_included": true, "bare_ionisation_energy_eV": 7.24, "bare_electron_affinity_eV": 3.85}, "fit": "2 cells of B₆As(10-11) on 2 of Zn₂V₂O₇(110), with [1-10-1] along [1-10], in 52.3 Å² and 200 atoms; the film is strained by +1.0% and −2.7% in the plane and +0.5% along its normal", "values": {"valence_offset_eV": 1.57, "conduction_offset_eV": 1.51, "work_of_separation_J_per_m2": 2.46, "shortest_distance_across_A": 1.43, "interface_dipole_eV": 0.55, "alignment": "staggered (type II), with the lower conduction edge in Zn₂V₂O₇ and the higher valence edge in B₆As"}, "standard_errors": {}, "definitions": {"valence_offset_eV": "The film's valence edge less the substrate's.", "conduction_offset_eV": "The film's conduction edge less the substrate's.", "work_of_separation_J_per_m2": "The energy to part the interface into two relaxed slabs, with the film still strained.", "shortest_distance_across_A": "The shortest distance between an atom of the substrate and one of the film.", "interface_dipole_eV": "How far joining raises the film's levels against the substrate's, from where a common vacuum level puts them."}, "search": ["the learned potential PET-MAD, with D3's dispersion, relaxed 32 placings, and has a work of separation of 2.57 J/m² for this one", "Zn₂V₂O₇ ends, before relaxing and in one cell of its face, in O₂, Zn at 0.6 Å, V at 0.9 Å, O₂ at 2.0 Å", "B₆As ends, before relaxing and in one cell of its face, in As, B₂ at 0.5 Å, B₂ at 1.1 Å, B₄ at 1.9 Å"], "other_endings": [], "bonding": "shortest distance across 1.43 Å (B–O, the film's atom first); contacts within 1.17 times their covalent radii and 0.7 Å of both atoms' shortest: B–O 5.7 per nm² at 1.43–1.44 Å, As–O 1.9 per nm² at 1.82 Å, B–Zn 1.9 per nm² at 2.11 Å, As–Zn 3.8 per nm² at 2.50–2.58 Å, As–V 1.9 per nm² at 2.96 Å", "structure": {"cell_A": [[-0.781, 5.263, 0.0], [-9.935, 0.0, 0.0], [0.0, 0.0, 53.76]], "symbols": "O O Zn V O O O V Zn O O O O Zn V O O O V Zn O O O O Zn V O O O V Zn O O O O Zn V O O O V Zn O O O O Zn V O O O V Zn O O O O Zn V O O O V Zn O O O O Zn V O O O V Zn O O O O Zn V O O O V Zn O O As B B B B B B B B B B B B As As B B B B B B B B B B B B As As B B B B B B B B B B B B As As B B B B B B B B B B B B As As B B B B B B B B B B B B As As B B B B B B B B B B B B As As B B B B B B B B B B B B As As B B B B B B B B B B B B As", "substrate_atoms": 88, "positions_from_the_learned_potential_A": [[-5.36, 2.39, 7.32], [-2.26, 0.08, 7.45], [-3.97, 3.67, 7.96], [-1.5, 1.42, 8.17], [-2.66, 2.46, 8.92], [-0.55, 0.75, 9.49], [-4.59, 3.95, 9.81], [-5.52, 5.05, 10.7], [-3.14, 2.77, 10.95], [-3.81, 0.96, 11.5], [-1.9, 4.31, 11.53], [-4.39, 3.76, 12.36], [-1.65, 1.87, 12.5], [-2.34, 0.04, 12.9], [-0.74, 3.07, 13.26], [-1.65, 4.16, 14.19], [-4.83, 2.17, 14.48], [-3.03, 0.19, 14.76], [-3.95, 1.28, 15.69], [-2.34, 4.31, 16.05], [-3.03, 2.48, 16.46], [-0.31, 0.59, 16.62], [-2.82, 0.04, 17.37], [-0.87, 3.41, 17.53], [-1.56, 1.59, 17.93], [-4.92, 4.62, 18.29], [-0.09, 0.44, 19.22], [-4.04, 3.72, 19.51], [-2.25, 1.73, 19.8], [-3.17, 2.82, 20.72], [-0.78, 0.59, 21.08], [-2.28, 4.0, 21.58], [-4.46, 2.14, 21.67], [-1.96, 1.37, 22.53], [-4.88, 4.97, 23.29], [-0.79, 3.15, 22.6], [-2.88, 0.7, 23.83], [-3.38, 2.09, 24.88], [-2.57, 5.03, 24.81], [-0.82, 2.99, 24.51], [-2.0, 3.34, 25.6], [-4.74, 2.29, 26.4], [-0.94, 4.35, 26.8], [-1.81, 1.94, 26.89], [-0.4, 2.39, 7.32], [-7.23, 0.08, 7.45], [-8.94, 3.67, 7.96], [-6.47, 1.42, 8.17], [-7.62, 2.46, 8.92], [-5.52, 0.75, 9.49], [-9.55, 3.95, 9.81], [-10.48, 5.05, 10.7], [-8.11, 2.77, 10.95], [-8.78, 0.96, 11.5], [-6.87, 4.31, 11.53], [-9.36, 3.76, 12.36], [-6.62, 1.87, 12.5], [-7.31, 0.04, 12.9], [-5.7, 3.07, 13.26], [-6.62, 4.16, 14.19], [-9.79, 2.17, 14.48], [-8.0, 0.19, 14.76], [-8.92, 1.28, 15.69], [-7.31, 4.31, 16.05], [-8.0, 2.48, 16.46], [-5.27, 0.59, 16.62], [-7.78, 0.04, 17.37], [-5.84, 3.41, 17.53], [-6.53, 1.59, 17.93], [-9.89, 4.62, 18.29], [-5.06, 0.44, 19.22], [-9.01, 3.72, 19.51], [-7.22, 1.73, 19.8], [-8.13, 2.82, 20.72], [-5.75, 0.59, 21.08], [-7.03, 3.96, 21.46], [-9.37, 2.08, 21.71], [-6.88, 1.48, 22.52], [-9.85, 4.84, 22.11], [-5.72, 3.16, 22.88], [-8.15, 0.49, 23.2], [-9.05, 1.1, 24.44], [-8.0, 4.47, 24.04], [-5.97, 2.87, 24.94], [-7.3, 3.81, 25.47], [-0.3, 0.86, 25.97], [-6.89, 4.93, 26.69], [-8.4, 2.92, 26.37], [-4.91, 2.45, 46.44], [-7.14, 4.7, 45.53], [-7.86, 3.2, 45.45], [-6.2, 3.3, 45.12], [-8.81, 4.57, 45.12], [-6.95, 0.49, 44.24], [-5.96, 4.88, 44.24], [-7.31, 2.17, 44.16], [-9.0, 3.0, 44.16], [-8.74, 4.57, 43.35], [-6.26, 3.35, 43.35], [-7.1, 4.79, 42.88], [-7.87, 3.19, 42.66], [-4.83, 2.62, 42.22], [-5.78, 0.64, 41.31], [-8.09, 2.72, 40.93], [-8.88, 1.09, 40.67], [-7.26, 1.35, 40.21], [-5.11, 5.16, 40.21], [-8.64, 3.73, 39.42], [-6.97, 2.92, 39.42], [-8.29, 0.18, 39.27], [-5.38, 3.63, 39.27], [-5.09, 5.2, 38.48], [-7.23, 1.39, 38.48], [-8.04, 2.82, 38.02], [-8.83, 1.2, 37.76], [-5.78, 0.64, 37.38], [-7.51, 3.93, 36.44], [-4.47, 3.37, 36.06], [-5.26, 1.75, 35.8], [-8.99, 4.63, 35.34], [-6.06, 3.18, 35.34], [-5.01, 4.39, 34.55], [-7.92, 0.94, 34.55], [-4.66, 0.84, 34.4], [-6.33, 1.65, 34.4], [-6.04, 3.22, 33.61], [-8.96, 4.68, 33.61], [-4.41, 3.48, 33.15], [-5.2, 1.85, 32.89], [-7.5, 3.95, 32.5], [-8.44, 1.96, 31.59], [-5.42, 1.39, 31.18], [-6.99, 5.05, 30.91], [-4.56, 0.02, 30.47], [-7.02, 1.23, 30.44], [-5.95, 2.43, 29.66], [-4.28, 1.58, 29.71], [-6.36, 4.13, 29.54], [-8.06, 4.96, 29.51], [-6.97, 1.31, 28.71], [-4.47, 0.06, 28.74], [-5.3, 1.55, 28.27], [-6.86, 5.2, 28.11], [-8.63, 1.66, 27.67], [-10.27, 5.08, 46.44], [-1.78, 2.07, 45.53], [-2.5, 0.57, 45.45], [-0.84, 0.67, 45.12], [-3.46, 1.94, 45.12], [-2.37, 3.12, 44.24], [-0.6, 2.25, 44.24], [-2.74, 4.8, 44.16], [-3.65, 0.37, 44.16], [-3.38, 1.94, 43.35], [-0.9, 0.72, 43.35], [-1.74, 2.16, 42.88], [-2.51, 0.56, 42.66], [-10.19, 5.25, 42.22], [-1.21, 3.27, 41.31], [-2.74, 0.09, 40.93], [-4.31, 3.72, 40.67], [-2.68, 3.98, 40.21], [-9.69, 2.53, 40.21], [-3.28, 1.1, 39.42], [-1.61, 0.28, 39.42], [-3.71, 2.81, 39.27], [-9.96, 1.0, 39.27], [-9.66, 2.56, 38.48], [-2.66, 4.02, 38.48], [-2.68, 0.19, 38.02], [-4.25, 3.83, 37.76], [-1.2, 3.27, 37.38], [-2.16, 1.29, 36.44], [-9.04, 0.74, 36.06], [-0.68, 4.38, 35.8], [-3.63, 2.0, 35.34], [-0.7, 0.55, 35.34], [-9.59, 1.76, 34.55], [-3.34, 3.57, 34.55], [-10.02, 3.47, 34.4], [-1.75, 4.28, 34.4], [-0.68, 0.59, 33.61], [-3.61, 2.04, 33.61], [-8.99, 0.85, 33.15], [-10.56, 4.48, 32.89], [-2.15, 1.31, 32.54], [-3.89, 4.6, 31.6], [-0.83, 4.04, 31.17], [-1.6, 2.41, 30.99], [-9.92, 2.65, 30.49], [-2.44, 3.83, 30.51], [-1.41, 5.0, 29.66], [-9.66, 4.21, 29.61], [-1.03, 1.45, 29.63], [-2.73, 2.28, 29.66], [-2.52, 3.82, 28.81], [-9.91, 2.64, 28.79], [-0.89, 4.02, 28.21], [-1.63, 2.38, 28.26], [-3.9, 4.46, 27.54]], "relaxed_positions_A": [[-5.36, 2.39, 7.32], [-2.26, 0.08, 7.45], [-3.97, 3.67, 7.96], [-1.5, 1.42, 8.17], [-2.66, 2.46, 8.92], [-0.55, 0.75, 9.49], [-4.59, 3.95, 9.81], [-5.52, 5.05, 10.7], [-3.14, 2.77, 10.95], [-3.81, 0.96, 11.5], [-1.9, 4.31, 11.53], [-4.39, 3.76, 12.36], [-1.65, 1.87, 12.5], [-2.34, 0.04, 12.9], [-0.74, 3.07, 13.26], [-1.65, 4.16, 14.19], [-4.83, 2.17, 14.48], [-3.03, 0.19, 14.76], [-3.95, 1.28, 15.69], [-2.34, 4.31, 16.05], [-3.03, 2.48, 16.46], [-0.31, 0.59, 16.62], [-2.82, 0.04, 17.37], [-0.87, 3.41, 17.53], [-1.56, 1.59, 17.93], [-4.92, 4.62, 18.29], [-0.09, 0.44, 19.22], [-4.04, 3.72, 19.51], [-2.25, 1.73, 19.8], [-3.17, 2.82, 20.72], [-0.78, 0.59, 21.08], [-2.27, 4.01, 21.56], [-4.48, 2.15, 21.66], [-1.98, 1.39, 22.49], [-4.91, 4.97, 23.28], [-0.8, 3.15, 22.6], [-2.88, 0.7, 23.8], [-3.39, 2.1, 24.82], [-2.55, 5.02, 24.74], [-0.82, 2.98, 24.5], [-2.01, 3.32, 25.57], [-4.72, 2.28, 26.38], [-0.97, 4.37, 26.8], [-1.82, 1.95, 26.89], [-0.4, 2.39, 7.32], [-7.23, 0.08, 7.45], [-8.94, 3.67, 7.96], [-6.47, 1.42, 8.17], [-7.62, 2.46, 8.92], [-5.52, 0.75, 9.49], [-9.55, 3.95, 9.81], [-10.48, 5.05, 10.7], [-8.11, 2.77, 10.95], [-8.78, 0.96, 11.5], [-6.87, 4.31, 11.53], [-9.36, 3.76, 12.36], [-6.62, 1.87, 12.5], [-7.31, 0.04, 12.9], [-5.7, 3.07, 13.26], [-6.62, 4.16, 14.19], [-9.79, 2.17, 14.48], [-8.0, 0.19, 14.76], [-8.92, 1.28, 15.69], [-7.31, 4.31, 16.05], [-8.0, 2.48, 16.46], [-5.27, 0.59, 16.62], [-7.78, 0.04, 17.37], [-5.84, 3.41, 17.53], [-6.53, 1.59, 17.93], [-9.89, 4.62, 18.29], [-5.06, 0.44, 19.22], [-9.01, 3.72, 19.51], [-7.22, 1.73, 19.8], [-8.13, 2.82, 20.72], [-5.75, 0.59, 21.08], [-7.03, 3.97, 21.47], [-9.38, 2.08, 21.69], [-6.89, 1.49, 22.51], [-9.84, 4.83, 22.11], [-5.72, 3.16, 22.88], [-8.14, 0.48, 23.2], [-9.05, 1.11, 24.41], [-8.01, 4.48, 24.06], [-5.99, 2.85, 24.93], [-7.31, 3.8, 25.48], [-0.33, 0.85, 25.94], [-6.87, 4.9, 26.72], [-8.4, 2.9, 26.36], [-4.9, 2.47, 46.46], [-7.13, 4.72, 45.55], [-7.85, 3.22, 45.47], [-6.19, 3.32, 45.13], [-8.81, 4.59, 45.14], [-6.94, 0.5, 44.26], [-5.95, 4.9, 44.26], [-7.31, 2.19, 44.18], [-8.99, 3.02, 44.18], [-8.73, 4.59, 43.37], [-6.25, 3.37, 43.37], [-7.09, 4.81, 42.9], [-7.86, 3.21, 42.68], [-4.82, 2.64, 42.24], [-5.78, 0.66, 41.33], [-8.09, 2.74, 40.95], [-8.87, 1.11, 40.69], [-7.25, 1.37, 40.23], [-5.1, 5.18, 40.23], [-8.63, 3.75, 39.44], [-6.96, 2.94, 39.44], [-8.28, 0.2, 39.29], [-5.37, 3.65, 39.29], [-5.08, 5.22, 38.5], [-7.23, 1.41, 38.5], [-8.03, 2.84, 38.04], [-8.82, 1.22, 37.78], [-5.77, 0.66, 37.4], [-7.51, 3.95, 36.46], [-4.46, 3.39, 36.08], [-5.25, 1.77, 35.82], [-8.98, 4.65, 35.36], [-6.05, 3.2, 35.36], [-5.0, 4.41, 34.57], [-7.91, 0.96, 34.57], [-4.65, 0.86, 34.42], [-6.32, 1.67, 34.42], [-6.03, 3.24, 33.63], [-8.96, 4.7, 33.63], [-4.4, 3.5, 33.17], [-5.19, 1.87, 32.91], [-7.5, 3.95, 32.52], [-8.45, 1.97, 31.59], [-5.42, 1.4, 31.2], [-6.99, 5.05, 30.93], [-4.56, 0.03, 30.5], [-7.01, 1.24, 30.45], [-5.94, 2.43, 29.68], [-4.28, 1.59, 29.73], [-6.35, 4.13, 29.56], [-8.05, 4.96, 29.51], [-6.96, 1.31, 28.71], [-4.47, 0.07, 28.77], [-5.29, 1.54, 28.27], [-6.85, 5.18, 28.13], [-8.64, 1.65, 27.66], [-10.26, 5.1, 46.46], [-1.77, 2.09, 45.55], [-2.49, 0.59, 45.47], [-0.83, 0.69, 45.13], [-3.45, 1.96, 45.14], [-2.36, 3.14, 44.26], [-0.59, 2.27, 44.26], [-2.73, 4.82, 44.18], [-3.64, 0.39, 44.18], [-3.37, 1.96, 43.37], [-0.89, 0.74, 43.37], [-1.73, 2.18, 42.9], [-2.5, 0.58, 42.68], [-10.18, 5.27, 42.24], [-1.2, 3.29, 41.33], [-2.73, 0.11, 40.95], [-4.3, 3.74, 40.69], [-2.67, 4.0, 40.23], [-9.68, 2.55, 40.23], [-3.27, 1.12, 39.44], [-1.6, 0.3, 39.44], [-3.7, 2.83, 39.29], [-9.95, 1.02, 39.29], [-9.66, 2.58, 38.5], [-2.65, 4.04, 38.5], [-2.67, 0.21, 38.04], [-4.24, 3.85, 37.78], [-1.19, 3.29, 37.4], [-2.15, 1.31, 36.46], [-9.04, 0.76, 36.08], [-0.67, 4.4, 35.82], [-3.62, 2.02, 35.36], [-0.69, 0.57, 35.36], [-9.58, 1.78, 34.57], [-3.33, 3.59, 34.57], [-10.01, 3.49, 34.42], [-1.74, 4.3, 34.42], [-0.67, 0.61, 33.63], [-3.6, 2.06, 33.63], [-8.98, 0.87, 33.17], [-10.55, 4.5, 32.91], [-2.14, 1.32, 32.56], [-3.88, 4.61, 31.62], [-0.83, 4.04, 31.19], [-1.6, 2.42, 31.0], [-9.92, 2.67, 30.49], [-2.44, 3.84, 30.52], [-1.41, 5.02, 29.66], [-9.66, 4.22, 29.6], [-1.03, 1.46, 29.63], [-2.73, 2.3, 29.67], [-2.51, 3.83, 28.82], [-9.92, 2.65, 28.79], [-0.9, 4.03, 28.19], [-1.64, 2.39, 28.25], [-3.92, 4.45, 27.53]], "largest_force_eV_per_A": 0.014}, "notes_on_the_results": {"warnings": ["The slab of Zn₂V₂O₇ carries a field, by which its levels are put 0.13 eV lower at the interface than in its middle. The values are less sure for that.", "Alone, the slab of B₆As has states deep in its gap, as a face that isn't fully reconstructed does. Its bare levels, the dipole and the work may therefore be far from a real surface's, and so may the line-up where the crystals hardly bond.", "The joined cell has next to no gap in r²SCAN, so the offsets depend on how the states there are filled.", "The joined cell has rearranged, moving an atom of O in Zn₂V₂O₇ by 2.6 Å, and another search could end elsewhere.", "The crystals have begun to react or mix, and the values include that. These atoms have lost at least half of their shortest bonds to their own crystal, and are bonded to the other: 1 Zn of Zn₂V₂O₇ (from O to B)."]}, "run_times": ["structure search with the learned potential PET-MAD and D3 (200 atoms): 453 s on 16 vCPUs (Intel Xeon).", "r²SCAN+rVV10 potentials and edges of a bulk crystal in our DFT code, 2 runs (11 to 14 atoms): 6 s each on 16 vCPUs (AMD EPYC).", "HSE06 band edges of a bulk crystal in our DFT code, 2 runs (11 to 14 atoms): 7 to 8 s each on 16 vCPUs (AMD EPYC).", "r²SCAN+rVV10 relaxation of a slab in our DFT code, 3 runs (88 to 200 atoms): 69 to 375 s each on 16 vCPUs (AMD EPYC, Intel Xeon).", "r²SCAN+rVV10 single point of a slab in our DFT code, 3 runs (88 to 200 atoms): 36 to 128 s each on 16 vCPUs (AMD EPYC)."]}